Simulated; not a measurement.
{"material": "P4/nmm AcOCl(001) on P-4m2 CdZnTe₂(001) [zincblende (100)]", "family": "junctions of semiconductors and insulators", "design": {"substrate": "CdZnTe2", "film": "AcOCl", "fit": 1}, "method": "One abrupt interface between two stoichiometric slabs in vacuum, at 0 K, with the film strained to the substrate. Indices are on the axes of each space group's standard setting. Each crystal was relaxed beforehand in r²SCAN+rVV10 in VASP. The learned potential PET-MAD ranked its faces and endings, and with D3 chose the arrangement, and but for magnetic metals and some other magnets set the film's thinning and inner displacements and each slab's far face, which DFT holds as they are. r²SCAN+rVV10 in our DFT code (PAW, 480 eV, dipole correction) relaxed up to 6 Å on each side of the interface, and the same atoms of each slab alone, for up to three pairs of endings. The values are those of the pair with the highest work of separation less the cost of its two cuts, which is the potential's less what the bare slabs gain in DFT. Band edges are those of the unstrained bulk crystals in HSE06, plus any spin–orbit shift from r²SCAN in VASP, lined up by the atoms' potentials in each slab's middle, and followed to the interface along any field there.", "check_against_measurements": {"summary": "The valence offsets were compared with published measurements on 103 pairs, whatever face was measured, and the conduction offsets on 40, many of them derived from measured gaps. They were 0.91 and 0.93 eV off (root mean square). Half of the valence offsets were within 0.38 eV, but 19 missed by over 1 eV, and the worst by 3.9 eV. Sorted afterwards, those with a face that is said to be made neutral by a partly filled plane, or with a warning of a field, did no better than predicting no change, and those with a gap of over 6 eV were about 1.2 eV off. The work and the dipole are unchecked. About a fifth of the library was added after this comparison: most of its magnets, ordered alloys and semimetals, every crystal of over 24 atoms, and those with Pr, Nd or a noble gas.", "properties": {"valence offset": {"bar": "missed, with a mean error in a change of 0.92 eV, against a bar of 0.35 and 1.76 for predicting no change", "least_change_taken_as_resolved": "0.95 eV"}, "conduction offset": {"bar": "missed, with a mean error in a change of 0.70 eV, against a bar of 0.35 and 1.42 for predicting no change", "least_change_taken_as_resolved": "0.95 eV"}}}, "warnings": ["Under this face, CdZnTe₂'s ordered cell has planes with unlike shares of Cd and Zn, where a random alloy's are alike. So its bare levels and the values belong to this ordering and ending, and needn't be the alloy's.", "CdZnTe₂ is a small ordered cell, which stands for a crystal whose mixed atoms are usually disordered. Its gap and band edges may differ from a random one's by a few tenths of an eV.", "Nothing tests how far the two crystals would react in time, or whether this interface could be grown. Other faces, endings or oxygen contents can give very different values."], "caution": "Some of these results are doubtful; see the notes after them.", "substrate": {"formula": "CdZnTe2", "space_group": "P-4m2", "lattice_lengths_A": [4.431, 4.431, 6.381], "face": "(001)", "cells_in_the_ending": 2, "outer_planes_before_relaxing": "Zn, Te₂ at 1.5 Å", "on_the_relaxed_bare_face": "each element's outermost atom lies at a depth of 0.0 Å for Te, 0.0 Å for Zn and 1.8 Å for Cd", "hse06_gap_eV": 1.53, "r2scan_rvv10_gap_without_spin_orbit_coupling_eV": 1.36, "spin_orbit_coupling_included": true, "bare_ionisation_energy_eV": 5.2, "bare_electron_affinity_eV": 3.67}, "film": {"formula": "AcOCl", "space_group": "P4/nmm", "lattice_lengths_A": [4.239, 4.239, 7.088], "face": "(001)", "cells_in_the_ending": 1, "outer_planes_before_relaxing": "Cl, Ac at 1.3 Å, O₂ at 2.6 Å", "on_the_relaxed_bare_face": "each element's outermost atom lies at a depth of 0.0 Å for Cl, 1.3 Å for Ac and 2.5 Å for O", "note": "The lattice lengths are the unstrained crystal's, and the bare levels the strained film's.", "hse06_gap_eV": 5.69, "r2scan_rvv10_gap_without_spin_orbit_coupling_eV": 4.69, "spin_orbit_coupling_included": true, "bare_ionisation_energy_eV": 7.64, "bare_electron_affinity_eV": 1.95}, "fit": "2 cells of AcOCl(001) on 2 of CdZnTe₂(001), with [1-10] along [110], in 39.3 Å² and 68 atoms; the film is strained by +4.5% and +4.5% in the plane and −4.2% along its normal", "values": {"valence_offset_eV": -2.86, "conduction_offset_eV": 1.3, "work_of_separation_J_per_m2": 0.55, "shortest_distance_across_A": 2.58, "interface_dipole_eV": -0.42, "alignment": "straddling (type I), with the lower conduction edge in CdZnTe₂ and the higher valence edge in CdZnTe₂"}, "standard_errors": {}, "definitions": {"valence_offset_eV": "The film's valence edge less the substrate's.", "conduction_offset_eV": "The film's conduction edge less the substrate's.", "work_of_separation_J_per_m2": "The energy to part the interface into two relaxed slabs, with the film still strained.", "shortest_distance_across_A": "The shortest distance between an atom of the substrate and one of the film.", "interface_dipole_eV": "How far joining raises the film's levels against the substrate's, from where a common vacuum level puts them."}, "search": ["the learned potential PET-MAD, with D3's dispersion, relaxed 32 placings, and has a work of separation of 0.70 J/m² for this one", "CdZnTe₂(001) is made neutral by a partly filled outer plane, and ends, before relaxing and in 2 cells of its face, in Zn, Te₂ at 1.5 Å", "AcOCl ends, before relaxing and in one cell of its face, in Cl, Ac at 1.3 Å, O₂ at 2.6 Å", "CdZnTe₂'s indices are on its ordered cell's axes, and its (001) is the (100) face of its parent zincblende"], "other_endings": [], "bonding": "shortest distance across 2.58 Å (Cl–Zn, the film's atom first); contacts within 1.17 times their covalent radii and 0.7 Å of both atoms' shortest: Cl–Zn 2.5 per nm² at 2.58 Å, Ac–Te 5.1 per nm² at 3.66 Å", "structure": {"cell_A": [[4.431, 4.431, 0.0], [-4.431, 4.431, 0.0], [0.0, 0.0, 57.6]], "symbols": "Zn Te Te Cd Cd Te Te Zn Zn Te Te Cd Cd Te Te Zn Zn Te Te Cd Cd Te Te Zn Zn Te Te Cd Cd Te Te Zn Cl Ac O O Ac Cl Cl Ac O O Ac Cl Cl Ac O O Ac Cl Cl Ac O O Ac Cl Cl Ac O O Ac Cl Cl Ac O O Ac Cl", "substrate_atoms": 32, "positions_from_the_learned_potential_A": [[2.22, 2.22, 7.13], [2.22, 4.67, 7.13], [-2.21, 4.21, 7.13], [-4.42, 4.43, 8.91], [0.01, 4.43, 8.91], [-0.01, 6.64, 10.65], [0.01, 2.21, 10.65], [2.22, 2.22, 12.1], [2.22, 6.65, 12.1], [2.22, 4.43, 13.57], [-2.22, 4.43, 13.57], [0.0, 0.0, 15.29], [0.0, 4.43, 15.29], [0.0, 6.65, 17.02], [0.0, 2.22, 17.02], [2.22, 2.22, 18.48], [2.22, 6.65, 18.48], [2.22, 4.43, 19.95], [-2.22, 4.43, 19.95], [0.0, 0.0, 21.67], [0.0, 4.43, 21.67], [0.0, 6.65, 23.4], [0.0, 2.22, 23.4], [2.22, 2.22, 24.86], [2.22, 6.65, 24.86], [2.22, 4.44, 26.35], [-2.22, 4.42, 26.33], [0.02, 8.82, 28.03], [-0.02, 4.39, 28.03], [-0.25, 6.62, 29.79], [0.24, 2.19, 29.79], [2.21, 6.34, 30.14], [-0.01, 6.78, 50.47], [-2.22, 4.57, 49.2], [-0.0, 0.14, 48.04], [-2.22, 2.35, 48.04], [-0.01, 6.78, 46.88], [-2.21, 4.56, 45.62], [0.01, 6.78, 43.78], [-2.21, 4.57, 42.49], [0.0, 0.13, 41.31], [-2.21, 2.35, 41.31], [0.0, 6.78, 40.13], [-2.21, 4.56, 38.84], [0.01, 6.78, 36.99], [-2.21, 4.56, 35.64], [-0.01, 0.13, 34.56], [-2.21, 2.33, 34.59], [-0.0, 6.78, 33.36], [-2.21, 4.44, 32.24], [-0.01, 2.35, 50.47], [2.21, 4.57, 49.2], [-0.0, 4.57, 48.04], [2.22, 2.35, 48.04], [-0.01, 2.35, 46.88], [2.22, 4.56, 45.62], [0.01, 2.35, 43.78], [2.22, 4.57, 42.49], [0.0, 4.56, 41.31], [2.22, 2.35, 41.31], [0.0, 2.35, 40.13], [2.22, 4.56, 38.84], [0.01, 2.35, 36.99], [2.22, 4.57, 35.69], [0.03, 4.57, 34.55], [2.22, 2.36, 34.51], [0.0, 2.35, 33.36], [2.22, 4.68, 32.1]], "relaxed_positions_A": [[2.22, 2.22, 7.13], [2.22, 4.67, 7.13], [-2.21, 4.21, 7.13], [-4.42, 4.43, 8.91], [0.01, 4.43, 8.91], [-0.01, 6.64, 10.65], [0.01, 2.21, 10.65], [2.22, 2.22, 12.1], [2.22, 6.65, 12.1], [2.22, 4.43, 13.57], [-2.22, 4.43, 13.57], [0.0, 0.0, 15.29], [0.0, 4.43, 15.29], [0.0, 6.65, 17.02], [0.0, 2.22, 17.02], [2.22, 2.22, 18.48], [2.22, 6.65, 18.48], [2.22, 4.43, 19.95], [-2.22, 4.43, 19.95], [0.0, 0.0, 21.67], [0.0, 4.43, 21.67], [0.0, 6.65, 23.4], [0.0, 2.22, 23.4], [2.22, 2.22, 24.86], [2.22, 6.65, 24.86], [2.22, 4.44, 26.33], [-2.21, 4.42, 26.31], [0.01, 8.87, 28.04], [-0.01, 4.44, 28.04], [-0.24, 6.66, 29.76], [0.24, 2.23, 29.76], [2.22, 6.54, 30.25], [-0.01, 6.74, 50.52], [-2.22, 4.53, 49.24], [-0.0, 0.1, 48.09], [-2.22, 2.31, 48.09], [-0.01, 6.74, 46.93], [-2.21, 4.52, 45.67], [0.0, 6.74, 43.83], [-2.22, 4.53, 42.53], [-0.0, 0.1, 41.35], [-2.21, 2.31, 41.35], [-0.0, 6.74, 40.17], [-2.21, 4.52, 38.88], [0.0, 6.74, 37.04], [-2.21, 4.52, 35.75], [-0.0, 0.09, 34.58], [-2.21, 2.29, 34.64], [0.01, 6.74, 33.42], [-2.21, 4.25, 32.1], [-0.01, 2.31, 50.52], [2.21, 4.53, 49.24], [-0.0, 4.53, 48.09], [2.21, 2.31, 48.09], [-0.01, 2.31, 46.93], [2.22, 4.52, 45.67], [0.0, 2.31, 43.83], [2.22, 4.53, 42.53], [-0.0, 4.53, 41.35], [2.22, 2.31, 41.35], [-0.0, 2.31, 40.17], [2.22, 4.52, 38.88], [0.0, 2.31, 37.04], [2.22, 4.52, 35.76], [0.01, 4.52, 34.58], [2.22, 2.31, 34.53], [-0.01, 2.31, 33.42], [2.22, 4.71, 32.07]], "largest_force_eV_per_A": 0.049}, "notes_on_the_results": {"warnings": ["CdZnTe₂'s bare levels, and so the dipole, are those of its partly filled plane, and may be far from a real surface's. So may the line-up, where the crystals hardly bond.", "In the slab of AcOCl, the elements' potentials have shifted from the bulk's by amounts that differ by 0.38 eV, and their mean places its edges.", "Alone, the slab of CdZnTe₂ has rearranged, moving an atom of Zn by 1.4 Å, much as in the joined cell. Its bare levels are that slab's, and the work is measured against it."]}, "run_times": ["structure search with the learned potential PET-MAD and D3 (68 atoms): 178 s on 16 vCPUs (AMD EPYC).", "r²SCAN+rVV10 potentials and edges of a bulk crystal in our DFT code (4 atoms): 5 s on 16 vCPUs (AMD EPYC).", "HSE06 band edges of a bulk crystal in our DFT code (4 atoms): 8 s on 16 vCPUs (AMD EPYC).", "r²SCAN+rVV10 potentials and edges of a bulk crystal in our DFT code (6 atoms): 10 s on 16 vCPUs (AMD EPYC).", "HSE06 band edges of a bulk crystal in our DFT code (6 atoms): 66 s on 16 vCPUs (AMD EPYC).", "r²SCAN+rVV10 relaxation of a slab in our DFT code, 2 runs (36 to 68 atoms): 119 to 1,682 s each on 16 vCPUs (Intel Xeon).", "r²SCAN+rVV10 single point of a slab in our DFT code, 2 runs (36 to 68 atoms): 70 to 347 s each on 16 vCPUs (Intel Xeon).", "r²SCAN+rVV10 relaxation of a slab in our DFT code (32 atoms): 48 s on 16 vCPUs (Intel Xeon).", "r²SCAN+rVV10 single point of a slab in our DFT code (32 atoms): 28 s on 16 vCPUs (Intel Xeon)."]}